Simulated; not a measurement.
{"reaction": "Nb(CH3)3Cl2 + NH2 → Nb(CH2)(CH3)2Cl2 + NH3", "what": "Abstraction in the gas: NH2 takes H from C.", "about": "One reaction of two uncharged molecules in the gas. The first is a precursor for atomic layer or chemical vapour deposition, a fragment of one or the product of its earlier exchanges, and the other a co-reactant, etchant, by-product or radical that it may meet. Such reactions run where doses overlap, and are only analogues of those on a surface. The reaction was listed by rule, so the same pair may react faster in another way, and its molecules may never have been made. Each is taken as a monomer, though some, such as BH3 and many of Al's, dimerise. Formulas show which atoms are joined, and no multiple bonds.", "method": {"program": "PySCF 2.15.1, in Gaussian basis sets with density fitting. Elements beyond Kr have scalar-relativistic core potentials, and lighter ones no relativity.", "search": "The learned potential OrbMol-v2 searched each molecule's shapes, conformers and spins. It sought the path from random guesses with the bonds half made, and by drawing the free molecules together, and followed each saddle down on both sides. Isomers of one complex are taken to interconvert freely.", "structures": "The lowest few forms of each molecule and the lowest path's saddles were relaxed in ωB97X-D3(BJ), in def2-TZVP with def2-SVP on C and H. So were that path's intermediates, and the reactants' complex and the deepest one where the potential binds them by over 34 kJ/mol, in one whole spin. That functional also gave the harmonic vibrations (by finite differences), the dipoles, the Mayer bond orders and the Hirshfeld charges, whose free atoms are spherical, spin-restricted Hartree–Fock ones.", "energies": "Single points on those structures in def2-TZVPD, with no counterpoise correction. ωB97M-V is the main method, and each molecule has the spin that is lowest in it. Open shells are unrestricted, and so is a singlet saddle, pair's complex or molecule with a partly filled d shell, where ωB97X-D3(BJ) finds that lower. Those states were tested for stability only in that functional, from which the others start. The d⁰ molecules of Cr, Ru and Os were tested too, unless a doubt says otherwise, but are taken as open shells only where all four functionals prefer that by 8 kJ/mol or more, since exact exchange favours it. Other singlet molecules are restricted and untested. r²SCAN has no exact exchange, and usually puts barriers too low. Spin–orbit coupling is left out, but for the levels of free O, OH and halogen atoms, which are from separate first-order PBE0 runs in our DFT code.", "CCSD(T)": "On restricted Hartree–Fock orbitals with a frozen core, in def2-TZVPP, plus MP2's change on going to def2-QZVPP. It isn't extrapolated to a complete basis. Transition metals' outer s and p shells, and the d shells of Ga to Br and In to I, are correlated in these valence bases with no counterpoise correction, which overbinds their saddles and complexes (by up to 26 kJ/mol, or 39%, in a few tests in MP2).", "thermal_terms": "Ideal gases at 1 bar, of rigid rotors with unscaled harmonic vibrations, each in one conformer. The entropy of modes under about 100 cm⁻¹ is damped by Grimme's formula. All the methods share these terms.", "rates": "Transition-state theory from the free reactants over each saddle, with Eckart's tunnelling. That is in series with their meeting, as hard spheres 5 Å across, and with the products' parting, by detailed balance with such a meeting (or for a single product, with its falling apart at kT/h). They're forward rates, in the limit of high pressure, with any complex in a steady state. An error of 10 kJ/mol changes one eightfold at 300 °C. The shared entropies' error can be tenfold too, and isn't in the spread."}, "known_errors": ["Against measurements on small molecules, ωB97M-V missed three of our five marks. Its reaction enthalpies are off by 7 kJ/mol on average (8%) in 27 cases with no transition metal, which passed, and by 20 (24%) in 14 with one, which missed. Its 16 rates of abstraction are off threefold on average, which passed. Its 12 other rates are off twentyfold, and their changes between like cases by 106%, which missed. The worst are its only two of transition metals: Ti(NMe2)4 with NH3 is ten million times too slow, for no known reason, and Fe(CO)4 with H2, which changes spin, 20,000 times too fast. Its 20 activation energies are off by 7 kJ/mol (42%), which missed. In that order CCSD(T), which lacks that Ti case, is off by 6%, 16%, elevenfold, eightfold and 21%. Four more cases have no calculated rate. Nearly all the rates are of silanes and germanes, and none is of Mo, W, Ru, Rh or Ir, nor of an exchange between centres, a silylation, an addition to an oxo or a transfer of O.", "In 47 random cases with a rate, most of them small, a separate search from other random starts gave one over ten times higher in 1 (2%), by 300,000 times, and over ten times lower in 2.", "DFT refines only the potential's lowest saddle for a stage, unless that fails. "], "molecules": {"Nb(CH3)3Cl2": {"spin": "singlet", "reacting_bonds": ["C–H 1.10 Å, order 0.92"], "charges_e": ["Nb +0.79", "C -0.28"], "dipole_D": 0.05, "symmetry_number": 6}, "NH2": {"spin": "doublet", "dipole_D": 1.95, "symmetry_number": 2}, "Nb(CH2)(CH3)2Cl2": {"spin": "doublet", "charges_e": ["Nb +0.76"], "dipole_D": 0.62, "symmetry_number": 2}, "NH3": {"spin": "singlet", "reacting_bonds": ["N–H 1.01 Å, order 1.00"], "charges_e": ["N -0.33"], "dipole_D": 1.7, "symmetry_number": 3}}, "reaction_enthalpy_at_298_K_kJ_mol": {"ωB97M-V": -41.9, "PW6B95-D3(BJ)": -44.7, "PBE0-D3(BJ)": -43.8, "r²SCAN-D4": -44.4, "CCSD(T)": -40.3, "range": "4.4 kJ/mol, 10% of their mean size", "signs": "agree"}, "of_which_zero_point_kJ_mol": 5.9, "reaction_entropy_at_298_K_J_mol_K": 11.3, "ωB97M-V_reaction_free_energy_at_1_bar_kJ_mol": {"100 °C": -46.3, "200 °C": -47.8, "300 °C": -49.3, "400 °C": -50.9}, "paths": [{"whole_spin": "doublet", "tries": 224, "path": "The lowest found. A lower one may exist.", "stages": [{"saddle_between": "the reactants' complex and the products' complex, by descents on the potential, whose saddle is like this one", "imaginary_mode_cm-1": "1792i", "enthalpy_over_the_free_reactants_at_298_K_kJ_mol": {"ωB97M-V": 23.1, "PW6B95-D3(BJ)": 13.7, "PBE0-D3(BJ)": 7.2, "r²SCAN-D4": 0.9, "range": "22.2 kJ/mol, 198% of their mean size", "signs": "too near zero to tell"}, "of_which_zero_point_kJ_mol": -0.5, "entropy_at_298_K_J_mol_K": -130.1, "parting": ["C–H 1.29 Å, order 0.55"], "forming": ["N–H 1.31 Å, order 0.50"], "charge_on_the_first_reactants_atoms_e": 0.03, "spin_on_them": 0.45, "structure_Å": "Nb 0.00 0.00 0.00; C 1.95 0.61 0.54; H 2.02 1.32 1.38; H 2.64 0.87 -0.28; H 2.37 -0.53 0.97; C -1.66 1.34 -0.01; H -1.83 1.77 -1.00; H -2.55 0.78 0.32; H -1.48 2.14 0.73; C -0.30 -2.08 -0.31; H -1.25 -2.39 0.15; H -0.30 -2.33 -1.38; H 0.54 -2.58 0.19; Cl 0.44 0.39 -2.23; Cl -0.41 -0.33 2.28; N 2.87 -1.57 1.58; H 2.46 -1.42 2.50; H 3.85 -1.28 1.67"}], "lowest_complexes_found": [{"what": "the products' complex", "enthalpy_over_the_free_reactants_at_298_K_kJ_mol": {"ωB97M-V": -85.0, "PW6B95-D3(BJ)": -81.3, "PBE0-D3(BJ)": -80.6, "r²SCAN-D4": -79.2, "range": "5.8 kJ/mol, 7% of their mean size", "signs": "agree"}, "entropy_at_298_K_J_mol_K": -141.3, "parting": ["C–H 2.77 Å, order 0.00"], "forming": ["N–H 1.01 Å, order 0.96"], "other_bonds_between_the_two": ["Nb–N 2.36 Å, order 0.40"], "charge_on_the_first_reactants_atoms_e": -0.09, "spin_on_them": 0.99}, {"what": "the reactants' complex", "enthalpy_over_the_free_reactants_at_298_K_kJ_mol": {"ωB97M-V": -48.9, "PW6B95-D3(BJ)": -53.4, "PBE0-D3(BJ)": -49.3, "r²SCAN-D4": -53.9, "range": "5.0 kJ/mol, 10% of their mean size", "signs": "agree"}, "entropy_at_298_K_J_mol_K": -145.9, "parting": ["C–H 1.10 Å, order 0.94"], "forming": ["N–H 2.66 Å, order 0.00"], "other_bonds_between_the_two": ["Nb–N 2.15 Å, order 0.63"], "charge_on_the_first_reactants_atoms_e": -0.12, "spin_on_them": 0.26}]}], "rates": {"°C": [100, 200, 300, 400], "log10_rate_constant_cm3_per_molecule_and_s": {"ωB97M-V": [-15.6, -15.0, -14.6, -14.3], "PW6B95-D3(BJ)": [-14.4, -14.1, -13.8, -13.5], "PBE0-D3(BJ)": [-13.6, -13.4, -13.2, -13.1], "r²SCAN-D4": [-13.0, -12.9, -12.8, -12.7], "range": [2.6, 2.1, 1.8, 1.6]}, "ωB97M-V_log10_chance_per_collision": [-6.3, -5.8, -5.5, -5.1], "ωB97M-V_limited_at_300_°C_by": "a saddle", "ωB97M-V_tunnelling_factor_at_the_highest_saddle": [7.7, 3.5, 2.4, 1.9]}, "doubts": ["Some of these results are doubtful; see the notes after them."], "notes_on_the_results": {"doubts": ["In ωB97X-D3(BJ) Nb(CH2)(CH3)2Cl2 has a doublet form at least 174 kJ/mol lower, in which a new C–C bond has formed, so it may not last."]}, "run_times": ["search over shapes, conformers and spins, with the learned potential OrbMol-v2, 4 runs (3 to 15 atoms): 9 to 43 s each on 4 vCPUs (AMD EPYC).", "ωB97X-D3(BJ) relaxations and vibrations, and single points in four functionals, in PySCF, 2 runs (14 to 15 atoms): 662 to 2,094 s each on 8 vCPUs (AMD EPYC, Intel Xeon).", "ωB97X-D3(BJ) relaxations and vibrations, and single points in four functionals, in PySCF, 2 runs (3 to 4 atoms): 12 to 16 s each on 4 vCPUs (AMD EPYC).", "search for a reaction's path, with the learned potential OrbMol-v2, 2 runs (18 atoms): 333 to 574 s each on 16 vCPUs (AMD EPYC, Intel Xeon).", "ωB97X-D3(BJ) saddle search and vibrations, and single points in four functionals, in PySCF (18 atoms): 2,262 s on 8 vCPUs (Intel Xeon).", "ωB97X-D3(BJ) relaxation of a complex, its vibrations, and single points in four functionals, in PySCF, 2 runs (18 atoms): 2,491 to 2,838 s each on 8 vCPUs (Intel Xeon).", "CCSD(T) in a triple-zeta basis, and MP2 in that and a quadruple-zeta one, in PySCF (15 atoms): 2,659 s on 16 vCPUs (Intel Xeon).", "CCSD(T) in a triple-zeta basis, and MP2 in that and a quadruple-zeta one, in PySCF, 2 runs (3 to 4 atoms): 8 to 11 s each on 4 vCPUs (AMD EPYC).", "CCSD(T) in a triple-zeta basis, and MP2 in that and a quadruple-zeta one, in PySCF (14 atoms): 8,591 s on 32 vCPUs (AMD EPYC)."]}